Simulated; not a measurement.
{"series": "Adsorption of OH on bare silicides and aluminides, beyond DFT", "what_changes": "the compound", "about": "These values are gathered from the members' own records, and the series may have further members that aren't given here. A pair of members is compared in the methods that have both. The methods disagree on it if two put it in opposite orders, each by more than any stated margin, and it's otherwise too close to tell if one is within that margin. Signs are counted likewise. A percentage is null where the mean size is within the margin. Agreement between methods doesn't show that they're right.", "quantities": [{"quantity": "adsorption energy, in eV", "methods_and_checks": ["Plane-wave PAW DFT, with one adsorbate in a periodic slab's cell. A learned potential proposed the poses, r²SCAN+rVV10 relaxed the best, and the other functionals took its lowest structure, which they relaxed again on metals and left as it was elsewhere, so another form may be lower in them. Each value is for the lowest structure found in which the adsorbate stays whole, counted from the clean slab and the free adsorbate, and is negative for binding. A member that reacted in every start, or in effect in its lowest structure, is missing. Reactions weren't searched for and no barrier was calculated, so a member with no remark on a lower product may be only metastable too. Members can also differ in their cell, as each one's coverage shows, and unlike surfaces in their slab's thickness and in how fully they're ended. The methods beyond DFT are single points on r²SCAN+rVV10's structures. The RPA takes the whole slab and PBEsol's orbitals, and rSE adds renormalised single excitations. A CCSD(T)-corrected value is RPA+rSE's on the slab, or failing that r²SCAN+rVV10's, plus CCSD(T)'s difference from it on a capped cluster."], "members": [{"member": "bare C54-TiSi₂(001)", "note": "0.6 per nm²; O bonded to the surface's Ti at 1.82 Å; counted from a metastable form of the clean slab; in r²SCAN+rVV10 its class is unchecked against measurements; in RPA its class is unchecked against measurements", "RPA": -3.91, "r²SCAN+rVV10": -4.37, "rev-vdW-DF2": -4.48, "optB88-vdW": -4.46, "RPBE": -4.01}, {"member": "bare NiSi(010), in the setting Pnma, whose b is the shortest axis", "note": "0.9 per nm²; O bonded to the surface's Si at 1.65 Å; counted from a metastable form of the clean slab; in r²SCAN+rVV10 its class is unchecked against measurements; its own record has a doubt; in RPA its class is unchecked against measurements", "RPA": -4.07, "r²SCAN+rVV10": -4.43, "rev-vdW-DF2": -4.39, "vdW-DF2": -3.95, "RPBE": -3.98}], "agreement": {"margin": 0.05, "all methods": {"on_each_member's_sign": {"agree": 2, "disagree": 0}, "on_each_pair's_order": {"agree": 0, "disagree": 1}}, "r²SCAN+rVV10 against RPA": {"on_each_member's_sign": {"agree": 2, "disagree": 0}, "on_each_pair's_order": {"agree": 1, "disagree": 0}, "mean_difference": -0.41, "mean_absolute_difference_as_percent_of_the_mean_size": 10.3, "mean_absolute_difference_in_changes_between_members_as_percent_of_their_mean_size": 62.5}, "rev-vdW-DF2 against RPA": {"on_each_member's_sign": {"agree": 2, "disagree": 0}, "on_each_pair's_order": {"agree": 0, "disagree": 1}, "mean_difference": -0.445, "mean_absolute_difference_as_percent_of_the_mean_size": 11.2, "mean_absolute_difference_in_changes_between_members_as_percent_of_their_mean_size": 156.3}, "RPBE against RPA": {"on_each_member's_sign": {"agree": 2, "disagree": 0}, "on_each_pair's_order": {"agree": 0, "disagree": 0, "too_close_to_tell": 1}, "mean_difference": -0.005, "mean_absolute_difference_as_percent_of_the_mean_size": 2.4, "mean_absolute_difference_in_changes_between_members_as_percent_of_their_mean_size": 118.7}}}]}